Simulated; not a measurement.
{"subject": "Segregation of Y in place of Hf, at charge -1, to the (110) twin boundary of HfO2 (monoclinic)", "series": ["Guests in place of Hf at the (110) twin boundary of HfO2 (monoclinic), in which the guest or its charge changes", "Y in place of Hf, at charge -1, at the grain boundaries of HfO2 (monoclinic), in which the boundary changes"], "method": "Plane-wave PAW r²SCAN, at a cutoff of 540 eV, with no spin–orbit coupling, zero-point energy or entropy. The periodic cell has 324 sites and one guest for every 1.15 nm² of the boundary, 9.5 Å from its images. Its size is fixed, and its second boundary is 16.4 Å away. The learned potential PET-MAD proposed forms at the boundary from 45 starts, and another from 50 more. r²SCAN relaxed 10 of those forms, mostly the likeliest to be lowest, and then 3 distortions of its lowest. The perfect crystal, in a cell of 240 sites, was searched likewise. Throughout, the perfect crystal included, the guest replaces one Hf atom. It may prefer another sort of site, which isn't compared here. A guest beside a vacancy wasn't tried, and a large one may lie lower there. Relaxations ran to 0.015 eV/Å, looser than the program's default, on 2 k-points with a Gaussian smearing of 0.01 eV. Each energy is a single point, with a search for lower electronic states, extrapolated to no smearing. The other cells' meshes are about as dense. The other methods are such single points on r²SCAN's lowest structures, scaled to their own volume of HfO2: HSE06 (510 eV, lengths × 1), DD-PBE0 (510 eV, lengths × 1.001) and PBEsol (510 eV, lengths × 0.9974). DD-PBE0 is the dielectric-dependent hybrid, with 22.0% of exact exchange, from r²SCAN's ε∞ of the crystal. The hybrids' search is the program's lighter one, without its test of stability. The cell's charge is fixed, on a uniform background. No energy or level is corrected for its images, whose effect only partly cancels between sites, and the boundary has no space charge of its own. Levels are one-electron energies, averaged over the k-points and counted from the perfect crystal's valence edge in the same method. Up to four near the gap are listed, if they lie in it or have a fifth of their weight near the guest. Neighbours are an element's atoms up to 1.25 times as far as its nearest. A segregation energy is a form's energy less that of the guest's lowest form in the perfect crystal, so a negative one means that the boundary binds it. For that, the perfect crystal's form was copied to places in the middle of a grain of the same cell and relaxed there, and their mean is the zero. The other methods take one copy, and are corrected by how far that lies from the mean in r²SCAN. Whether the guest would dissolve or precipitate isn't tested.", "known_errors": "In our tests on 5 cases in oxides, twice the area moved the lowest segregation energy by 0.07 eV on average (12% of the mean size, and at most 0.29 eV). Harder searches on other potentials found a form over 0.05 eV lower, in the bulk or at the boundary, in none of 12 random cases.", "lab_check": "Our segregation energies in oxides have no lab check, as we found no usable measurement.", "clean_boundary": {"method": "r²SCAN", "crystal": "monoclinic", "disorientation_deg": 91.54, "energy_J_m2": 0.547, "excess_volume_A": 0.09, "roomiest_hole_radius_A": 2.13, "roomiest_hole_radius_in_the_bulk_A": 2.03, "repeat_in_coincidence_cells": 1, "found_by": "A search of 1,166 trials on interatomic potentials, ranked by the learned PET-MAD, varied the grains' slide, the boundary's number of atoms and its repeat, at the crystal's composition. r²SCAN relaxed the lowest candidates, and this is the lowest of those that ended soundly, or the simplest that ties with it. A candidate whose thin grains transformed to their middles fell lower, so this form is metastable in this cell."}, "gap_of_the_perfect_crystal_eV": {"r²SCAN": 4.59, "HSE06": 5.68, "DD-PBE0": 6.15, "PBEsol": 4.0}, "in_the_perfect_crystal": [{"form": "in place of Hf", "r²SCAN": {"site_without_the_guest": {"neighbours": "7 O at a mean 2.15 Å", "Voronoi_volume_A3": 9.2}, "guest_to_neighbours_A": {"O": [2.17, 2.17, 2.24, 2.28, 2.3, 2.33, 2.35]}, "guest_Voronoi_volume_A3": 10.8, "largest_move_of_the_host_A": 0.14, "guest_Bader_charge_e": 2.24, "levels": []}}], "in_a_grains_middle": [{"form": "in place of Hf", "r²SCAN": {"site_without_the_guest": {"neighbours": "7 O at a mean 2.14 Å", "Voronoi_volume_A3": 9.2}, "guest_to_neighbours_A": {"O": [2.16, 2.17, 2.24, 2.27, 2.29, 2.33, 2.36]}, "guest_Voronoi_volume_A3": 10.8, "largest_move_of_the_host_A": 0.15, "guest_Bader_charge_e": 2.24, "levels": [], "copies_from_their_mean_eV": [-0.01, -0.01, 0.01, 0.01]}, "HSE06": {"levels": []}}], "at_the_boundary": [{"form": "in place of Hf, 2.0 Å from the plane", "such_places_per_nm2": 5.22, "r²SCAN": {"site_without_the_guest": {"neighbours": "7 O at a mean 2.15 Å", "Voronoi_volume_A3": 9.3}, "guest_to_neighbours_A": {"O": [2.2, 2.2, 2.2, 2.32, 2.34, 2.41, 2.48, 2.6]}, "guest_Voronoi_volume_A3": 11.0, "largest_move_of_the_host_A": 0.55, "guest_Bader_charge_e": 2.27, "levels": [{"eV": 0.14, "filling": 1.0, "share_on_the_guest": 0.0, "share_within_3.2_A": 0.02}], "segregation_energy_eV": -0.5}, "HSE06": {"levels": [{"eV": 0.14, "filling": 1.0, "share_on_the_guest": 0.0, "share_within_3.2_A": 0.02}]}}, {"form": "in place of Hf, 3.6 Å from the plane", "such_places_per_nm2": 5.22, "r²SCAN": {"site_without_the_guest": {"neighbours": "7 O at a mean 2.15 Å", "Voronoi_volume_A3": 9.2}, "guest_to_neighbours_A": {"O": [2.16, 2.19, 2.23, 2.25, 2.34, 2.34, 2.42]}, "guest_Voronoi_volume_A3": 11.0, "largest_move_of_the_host_A": 0.43, "guest_Bader_charge_e": 2.24, "levels": [], "segregation_energy_eV": -0.14}}, {"form": "in place of Hf, on the plane (the roomiest site)", "such_places_per_nm2": 5.22, "r²SCAN": {"site_without_the_guest": {"neighbours": "6 O at a mean 2.10 Å", "Voronoi_volume_A3": 9.6}, "guest_to_neighbours_A": {"O": [2.18, 2.19, 2.19, 2.22, 2.34, 2.37, 2.63]}, "guest_Voronoi_volume_A3": 11.2, "largest_move_of_the_host_A": 0.34, "guest_Bader_charge_e": 2.25, "levels": [{"eV": 0.16, "filling": 1.0, "share_on_the_guest": 0.0, "share_within_3.2_A": 0.29}], "segregation_energy_eV": -0.1}}, {"form": "in place of Hf, 1.8 Å from the plane", "such_places_per_nm2": 5.22, "r²SCAN": {"site_without_the_guest": {"neighbours": "7 O at a mean 2.14 Å", "Voronoi_volume_A3": 9.3}, "guest_to_neighbours_A": {"O": [2.17, 2.23, 2.28, 2.28, 2.28, 2.32, 2.4]}, "guest_Voronoi_volume_A3": 11.1, "largest_move_of_the_host_A": 0.53, "guest_Bader_charge_e": 2.26, "levels": [{"eV": 0.07, "filling": 1.0, "share_on_the_guest": 0.0, "share_within_3.2_A": 0.27}, {"eV": 0.12, "filling": 1.0, "share_on_the_guest": 0.0, "share_within_3.2_A": 0.18}], "segregation_energy_eV": -0.08}}, {"form": "in place of Hf, 3.5 Å from the plane (the tightest site)", "such_places_per_nm2": 5.22, "r²SCAN": {"site_without_the_guest": {"neighbours": "7 O at a mean 2.15 Å", "Voronoi_volume_A3": 9.2}, "guest_to_neighbours_A": {"O": [2.14, 2.17, 2.2, 2.3, 2.32, 2.35, 2.41]}, "guest_Voronoi_volume_A3": 11.0, "largest_move_of_the_host_A": 0.42, "guest_Bader_charge_e": 2.24, "levels": [{"eV": 0.14, "filling": 1.0, "share_on_the_guest": 0.0, "share_within_3.2_A": 0.36}], "segregation_energy_eV": 0.0}}], "lowest_form": {"segregation_energy_eV": {"r²SCAN": -0.5, "HSE06": -0.45, "DD-PBE0": -0.44, "PBEsol": -0.54}, "agreement": "The methods agree on the sign. In r²SCAN, HSE06, DD-PBE0 and PBEsol the boundary binds the guest. They span 0.10 eV, or 19% of the largest."}, "structure": {"about": "The lowest form at the boundary, relaxed in r²SCAN, in Å, from the guest outwards. The boundary is normal to z.", "cell": [[9.748, 7.231, 0.0], [-6.136, 7.231, 0.0], [0.0, 0.0, 32.705]], "atoms": "Y 0.00 0.00 0.00; O -1.27 -1.79 0.03; O 1.61 1.51 0.01; O -1.27 1.80 0.01; O 1.46 -1.80 0.02; O 1.10 -0.15 2.06; O 1.27 -0.16 -2.05; O -1.48 -0.14 -1.98; O -1.64 -0.14 2.02; Hf -0.04 -3.44 0.02; Hf 2.50 1.53 1.83; Hf 2.61 1.54 -1.75; Hf -2.67 1.58 -1.76; Hf -0.05 0.24 -3.63; Hf 2.64 -1.91 -1.65; Hf 2.59 -1.92 1.72; Hf -0.18 0.22 3.66; Hf -2.63 -1.96 -1.65; Hf -2.81 1.56 1.77; Hf -2.67 -1.99 1.69; O 0.98 -3.32 -1.83; O 0.92 -3.34 1.87; Hf -0.92 3.85 0.03; O -3.80 1.52 -0.04; O -1.25 2.01 -3.47; O 1.40 1.98 -3.43; O 1.29 1.96 3.49; O 3.67 -0.13 2.08; O -3.85 -1.73 0.01; O -1.37 1.99 3.50; O -1.61 -3.72 -1.47; O 0.10 3.91 1.85; O 0.15 3.94 -1.81; O 3.89 -0.12 -1.92; O -1.66 -3.73 1.49; O 4.08 -1.64 0.06; O -0.13 -1.79 -4.07; O -0.28 -1.81 4.08; O 4.18 1.71 0.01; O -4.13 -0.13 -1.95; O -2.46 3.59 -1.47; O -2.52 3.57 1.49; O -4.33 -0.07 1.89; O 2.81 3.55 1.49; O 2.85 3.56 -1.43; O 2.37 -2.29 3.71; O 2.51 -2.28 -3.65; O -2.78 -2.27 -3.65; O -2.92 -2.25 3.69; Hf -5.22 0.01 -0.12; O -1.74 -0.01 -4.95; Hf 0.00 3.67 -3.84; Hf 0.85 -3.56 -3.85; Hf 0.72 -3.58 3.89; Hf -0.12 3.66 3.88; O -1.86 -0.03 5.00; Hf 5.37 0.02 -0.11; O -3.89 1.94 -3.44; O 0.89 0.53 -5.45; O 0.62 5.52 0.02; O 0.76 0.50 5.49; O -0.33 -5.56 0.01; O -4.00 1.92 3.47; O 3.93 2.00 3.53; O 4.04 2.00 -3.47; O -4.30 -3.31 -1.82; O -4.34 -3.34 1.85; Hf 1.77 5.26 1.71; Hf 1.82 5.28 -1.64; Hf 4.41 3.82 0.03; Hf -1.78 -2.02 -5.40; Hf 2.48 1.75 5.24; Hf 2.61 1.77 -5.19; O 3.43 -0.02 5.01; O 3.55 -0.01 -4.94; Hf -2.68 1.76 -5.20; Hf -1.92 -2.03 5.43; Hf -2.81 1.74 5.22; Hf -1.83 -5.70 -1.78; Hf 5.11 0.22 3.65; O -0.41 -5.24 -3.48; Hf -1.98 -5.72 1.81; O -0.53 -5.25 3.52; O 1.52 4.97 3.70; O 1.67 4.98 -3.64; Hf 5.24 0.24 -3.66; O -2.89 -5.77 -0.03; Hf -5.34 0.24 -3.66; O 6.26 -0.08 1.91; Hf -5.48 0.22 3.64; O -6.49 -1.66 0.06; Hf 3.37 -2.03 5.44; O 5.02 -1.80 4.08; O -1.41 3.45 -5.60; Hf 3.51 -2.02 -5.40; O 1.23 3.49 -5.64; O 1.08 3.47 5.69; O 6.48 -0.14 -1.97; O -1.55 3.44 5.64; O -0.58 -3.78 -5.61; O 5.17 -1.78 -4.06; O -0.72 -3.80 5.65; Hf -4.45 -3.56 -3.85; Hf -4.57 -3.57 3.89; O -6.73 -0.14 -1.95; O -5.42 -1.79 -4.06; O -3.05 -5.29 -3.45; O -4.40 0.52 -5.47; O 2.07 -3.75 -5.65; O 1.93 -3.77 5.69; O -3.16 -5.31 3.49; O -5.57 -1.81 4.06; O -4.53 0.49 5.49; O -0.40 -1.54 -7.10; O -6.98 -0.16 2.12; O -0.55 -1.56 7.14; O -3.23 -3.75 -5.65; Hf 0.87 0.13 -7.47; Hf 0.71 0.12 7.50; O 2.09 -1.61 7.09; O 2.24 -1.59 -7.06; O -3.37 -3.76 5.68; O 3.74 3.44 5.65; O 3.88 3.45 -5.60; Hf -1.84 -5.46 -5.20; O 2.43 1.34 7.26; O 2.59 1.37 -7.21; O -2.71 1.36 -7.22; Hf -1.97 -5.50 5.24; O -3.05 -1.59 -7.06; O -2.86 1.34 7.26; Hf 2.53 5.20 5.44; O -3.20 -1.61 7.09; Hf 2.66 5.21 -5.40; O -0.06 1.92 -7.77; O -0.22 1.90 7.81; Hf 0.81 -3.31 -7.30; Hf 0.66 -3.33 7.33; O 6.06 0.49 5.50; O 6.19 0.52 -5.47; Hf -0.03 3.93 -7.30; Hf -0.18 3.90 7.33; O -7.04 -0.02 -4.95; Hf -4.43 0.13 -7.48; O 4.74 -1.56 7.14; O -7.15 -0.03 5.02; O 4.89 -1.54 -7.10; Hf -4.58 0.12 7.49; O 1.25 5.62 7.09; O 1.40 5.64 -7.06; Hf -4.48 -3.30 -7.30; Hf -1.83 -1.77 -8.85; O -5.70 -1.54 -7.10; O -0.57 -0.09 -9.23; Hf -2.00 -1.79 8.86; Hf -4.64 -3.33 7.33; O -0.74 -0.12 9.27; O -0.90 -3.55 -8.57; Hf -1.78 1.67 -9.00; O -5.85 -1.56 7.14; O -1.07 -3.58 8.59; Hf -1.95 1.65 9.04; O 0.62 -5.33 7.81; O -1.74 3.68 -8.56; O 2.08 -0.04 -9.26; O -1.87 -5.87 -7.22; O 1.91 -0.07 9.30; O 5.08 1.90 7.81; O -1.92 3.65 8.59; O 5.24 1.92 -7.77; O -2.02 -5.89 7.26; Hf 6.01 0.12 7.50; Hf 3.30 -1.79 8.86; O -5.35 1.92 -7.77; Hf 3.46 -1.77 -8.84; Hf 6.16 0.13 -7.48; O 1.75 -3.01 -9.09; O 1.57 -3.02 9.14; Hf 3.35 1.65 9.05; Hf 3.51 1.67 -9.00; O -3.21 -0.04 -9.26; O -3.38 -0.07 9.30; O 3.38 3.66 8.59; O 3.55 3.68 -8.56; O 0.91 4.22 -9.09; O 0.73 4.21 9.14; O -3.54 -3.01 -9.09; O -3.72 -3.02 9.14; O 4.56 -0.12 9.27; O 4.72 -0.09 -9.23; Hf -0.94 -5.56 -9.01; Hf 2.46 5.44 8.86; Hf -1.10 -5.58 9.05; Hf 2.62 5.46 -8.85; O -0.40 2.13 -10.72; O -5.87 -0.10 -9.23; Hf 0.81 0.38 -10.90; Hf 0.64 0.36 10.94; O -0.57 2.12 10.76; O -6.03 -0.12 9.27; O 2.08 2.08 10.72; O 2.26 2.11 -10.68; O -1.88 -2.13 -10.87; O -2.04 -2.18 10.89; O -3.04 2.11 -10.68; O -3.22 2.08 10.71; O 0.74 -1.63 -11.33; O 0.59 -1.65 11.42; O 3.25 -2.19 10.89; O 3.41 -2.13 -10.87; Hf 1.70 -3.39 -11.10; Hf 1.53 -3.42 11.14; O 7.21 -0.07 9.31; Hf 0.86 3.84 -11.10; Hf 0.69 3.81 11.14; Hf -4.48 0.38 -10.91; O 7.38 -0.05 -9.26; O 0.44 -5.10 -10.72; Hf -4.66 0.36 10.94; O 0.27 -5.11 10.77; O 4.72 2.12 10.77; O 4.90 2.13 -10.72; O -2.19 -5.13 -10.68; O -2.38 -5.15 10.72; Hf -3.59 -3.39 -11.10; O 2.41 5.05 10.89; Hf -3.76 -3.42 11.14; O 2.57 5.10 -10.87; O -4.55 -1.63 -11.33; O -1.03 0.13 12.29; O -0.80 0.17 -12.34; Hf 5.93 0.36 10.94; O -4.70 -1.65 11.42; Hf 6.11 0.38 -10.91; O -0.10 5.60 -11.33; O -0.25 5.59 11.42; Hf -1.83 1.92 -12.46; O 1.84 0.59 -12.65; Hf -2.01 1.90 12.50; O 1.62 0.60 12.72; Hf -1.12 -1.89 12.68; Hf -0.89 -1.88 -12.70; O 4.26 0.13 12.29; Hf 3.29 1.90 12.51; Hf 3.47 1.92 -12.45; O -3.46 0.59 -12.65; O 4.49 0.17 -12.35; O -3.68 0.60 12.71; O -0.57 3.58 -12.84; O 0.27 -3.65 -12.84; O -0.76 3.57 12.89; O 0.08 -3.66 12.89; Hf 4.18 -1.89 12.68; O 2.06 3.65 -12.85; O 1.88 3.62 12.92; O -2.39 -3.58 -12.85; Hf 4.40 -1.88 -12.70; Hf -0.98 -5.31 -12.46; Hf -1.17 -5.33 12.51; O 2.91 -3.58 -12.85; O -2.57 -3.61 12.92; O 2.72 -3.61 12.92; O -6.10 0.17 -12.35; O -6.33 0.13 12.29; O 4.53 3.57 12.89; O 4.73 3.58 -12.84; Hf 3.34 5.34 12.68; Hf -6.19 -1.88 -12.70; O 0.67 -1.51 -14.22; O 6.91 0.60 12.72; O 0.26 -1.51 14.41; O 7.13 0.59 -12.65; O -2.36 -1.51 14.38; Hf 1.51 0.36 -14.63; O -1.97 -1.66 -14.49; O 2.93 -1.51 14.38; O -2.12 1.72 -14.51; Hf 1.45 0.28 14.71; O -2.16 1.63 14.54; O 3.17 1.72 -14.51; O 3.33 -1.66 -14.49; Hf 1.75 -3.19 -14.51; O 3.13 1.63 14.54; Hf 1.48 -3.21 14.57; O -4.63 -1.51 -14.22; O 0.48 2.06 -14.89; O 0.44 2.02 14.92; Hf 0.91 4.04 -14.51; Hf -3.79 0.35 -14.63; Hf 0.64 4.02 14.57; Hf -3.84 0.28 14.71; Hf -3.55 -3.19 -14.52; O -0.18 5.72 -14.22; O -5.03 -1.51 14.41; Hf -3.81 -3.21 14.57; O 5.56 -1.51 14.41; O -1.28 -5.51 -14.51; O 2.09 5.72 14.38; O -1.32 -5.60 14.54; O 2.49 5.57 -14.49; O -4.81 2.06 -14.89; O -4.85 2.02 14.92; O 5.78 2.06 -14.89; O 5.74 2.02 14.92; Hf 6.80 0.35 -14.63; Hf 6.75 0.28 14.71; O 0.01 0.01 -16.27; Hf -1.24 -1.68 16.20; Hf -1.14 1.76 -16.33; O 2.65 0.05 -16.31; O -2.65 0.05 -16.32; O -0.04 -3.36 16.30; O -0.88 3.87 16.30; Hf 4.05 -1.68 16.20; O 2.56 -3.13 16.30; O -2.74 -3.13 16.30; O 1.72 4.10 16.30; Hf 4.16 1.76 -16.33; O -5.29 0.01 -16.27; O 5.30 0.01 -16.27; Hf -0.30 -5.47 -16.33; O 4.42 3.87 16.30; Hf 3.21 5.55 16.20; O -1.80 -7.18 -16.32"}, "run_times": ["relaxations with the learned potential PET-MAD, which propose the guest's sites, 2 runs (240 to 324 atoms): 152 to 1,553 s each on 16 vCPUs (AMD EPYC, Intel Xeon).", "r²SCAN relaxation, 6 runs (240 to 324 atoms): 178 to 827 s each on 16 vCPUs (AMD EPYC, AMD EPYC 9755, Intel Xeon).", "drawing starts for a learned potential, 2 runs (240 to 324 atoms): 2 to 6 s each on 4 vCPUs (AMD EPYC).", "relaxations with a learned potential, and not DFT, 2 runs (240 to 324 atoms): 2 to 34 s each on one shared H100.", "r²SCAN single point, with a search for lower electronic states, in the DFT code, 2 runs (240 to 324 atoms): 31 to 46 s each on one H200.", "r²SCAN single point, with a search for lower electronic states, in the DFT code (240 atoms): 1,049 s on 16 vCPUs (Intel Xeon 6975P-C).", "r²SCAN relaxation, 24 runs (324 atoms): 19 to 33 s each on one H100.", "r²SCAN single point, with a search for lower electronic states, in the DFT code, 9 runs (324 atoms): 47 to 53 s each on one H100.", "r²SCAN band edges of the perfect crystal (12 atoms): 5 s on 16 vCPUs (AMD EPYC).", "HSE06 stresses of the perfect crystal, for its lattice, in the DFT code (12 atoms): 42 s on 16 vCPUs (AMD EPYC).", "HSE06 single point, with a search for lower electronic states, in the DFT code, 2 runs (324 atoms): 154 to 162 s each on one H100.", "HSE06 single point, with a search for lower electronic states, in the DFT code (324 atoms): 140 s on one H200.", "HSE06 band edges of the perfect crystal (12 atoms): 14 s on 16 vCPUs (AMD EPYC).", "r²SCAN electronic permittivity of the perfect crystal (12 atoms): 29 s on 16 vCPUs (AMD EPYC).", "DD-PBE0 stresses of the perfect crystal, for its lattice, in the DFT code (12 atoms): 34 s on 16 vCPUs (AMD EPYC).", "DD-PBE0 single point, with a search for lower electronic states, in the DFT code, 2 runs (324 atoms): 184 to 185 s each on one H100.", "DD-PBE0 single point, with a search for lower electronic states, in the DFT code (324 atoms): 170 s on one H200.", "DD-PBE0 band edges of the perfect crystal (12 atoms): 16 s on 16 vCPUs (AMD EPYC).", "PBEsol stresses of the perfect crystal, for its lattice, in the DFT code (12 atoms): 10 s on 16 vCPUs (AMD EPYC).", "PBEsol single point, with a search for lower electronic states, in the DFT code, 2 runs (324 atoms): 26 to 36 s each on one H100.", "PBEsol single point, with a search for lower electronic states, in the DFT code (324 atoms): 27 s on one H200.", "PBEsol band edges of the perfect crystal (12 atoms): 4 s on 16 vCPUs (AMD EPYC)."]}